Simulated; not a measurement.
{"property": "ideal shear strength", "host": "Ta3N5", "host_structure": "anosovite-type", "load": "shear on (0 0 1) along [1 0 0]", "series": ["Ideal strengths of anosovite-type Ta3N5", "The ideal strength of anosovite-type crystals in shear on (0 0 1) along [1 0 0]"], "definition": "The crystal's (0 0 1) planes, whose normal is z, are sheared evenly towards [1 0 0], which is x, with its atoms and the other five stresses relaxed. The ideal strength is the first peak of the true stress against the engineering strain, along a path that keeps the cell's periodicity and the symmetry that the load leaves. It is an upper bound for a crystal with no defects, and real ones usually fail far below it.", "method": "r²SCAN, PBEsol and RPBE each relaxed the crystal and followed its own path, in VASP 6.6.1 (a patched build), in a cell of 16 atoms with 96 k-points and Gaussian smearing of 0.07 eV. All values are from plane waves to 600 eV and the PAW datasets Ta_sv_GW and N_GW_new. Stresses were corrected for the basis's Pulay stress. An optimiser of ours relaxed whatever the load's symmetry leaves free, until what was left should change the stress by about 1% or 0.02 GPa, though a point, even the peak, can be some 6% high where the crystal is about to give way. The highest point was then nudged, within that symmetry, and relaxed again more tightly. A fall of under 2% or 0.03 GPa isn't counted as a peak. The peak is the highest calculated point, so its strain can be off by half a step, and its stress can be about 2% low. HSE06 is a single point at r²SCAN's peak, on 16 k-points. Its stress is the slope of its energy along that path, with r²SCAN's change to the finer mesh added, so it only estimates its own peak. The runs had no spin, and at the highest stress a start from parallel moments found no lower state. r²SCAN's path was tested near its highest stress, and further back if it was unstable there. The test took the phonons by finite displacements (Phonopy), at the 2 wavevectors of a supercell of 32 atoms with 20 k-points, and long waves in every direction from the elastic constants under that stress. It misses instabilities at other wavevectors, and any that has healed by that strain. Wavevectors are in the conventional cell's reciprocal vectors. Gaps are those on the k-mesh. There is no spin–orbit coupling, zero-point motion or temperature.", "known_errors": "On the cases calculated so far, the main method missed its check against published measurements, most of them taken from abstracts or at second hand: a crystal's lowest limit in shear differed from the stress at an indenter's first pop-in by 38% (1.9 GPa) at the median of 22 crystals, and was the higher in 12, and the order was right in 83% of the pairs whose measurements differ by over 30%. In a sample of cases, a finer k-mesh with less smearing moved most peaks by under 1%, but several metals' by up to 7%. Where a curve pauses, the mesh can also decide whether that pause counts as the first peak, and so change the value severalfold. Single points in a second code, our DFT code, on the same structures gave most peak stresses within 2%, and all over 1 GPa within 6%. Where PBEsol's peak was estimated in the same way as HSE06's, as a test, it missed that functional's own by 1% at the median, but by over 10% in a few cases.", "peak_stress_GPa": {"r2SCAN": 25.2, "PBEsol": 22.7, "RPBE": 21.2, "HSE06": 26.2}, "agreement": "The methods span 5 GPa, or 21% of their mean size.", "strain_at_the_peak_percent": {"r2SCAN": 24.5, "PBEsol": 24.5, "RPBE": 21.9}, "how_the_path_ends": {"r2SCAN, PBEsol and RPBE": "The stress passes through a smooth peak."}, "earlier_instability": "In r²SCAN the path becomes unstable at about 19.2% strain and 22.8 GPa, which is 91% of its highest stress, by a long elastic wave that runs along about (0, -1, 0) in x, y and z and moves the atoms along (0.6, 0, 0.8). Beyond that the crystal would leave this path. It may fail there, or turn into a less symmetric form that carries more, which wasn't followed.", "peak_stress_over_modulus_under_this_load_r2SCAN": 0.19, "unstrained_crystal": {"space_group": "Cmcm (63)", "conventional_cell_to_which_the_indices_refer": {"r2SCAN": {"a_ang": 3.874, "b_ang": 10.262, "c_ang": 10.296}, "PBEsol": {"a_ang": 3.88, "b_ang": 10.22, "c_ang": 10.241}, "RPBE": {"a_ang": 3.921, "b_ang": 10.358, "c_ang": 10.399}}, "modulus_under_this_load_from_the_elastic_constants_r2SCAN_GPa": 133, "the_same_from_a_parabola_through_the_path's_first_three_points_r2SCAN_GPa": 133, "structure_r2SCAN": {"cell_ang": [[1.937, -5.131, 0.0], [1.937, 5.131, 0.0], [0.0, 0.0, 10.296]], "atoms_ang": ["Ta 1.937 -3.113 2.574", "Ta 1.937 3.113 7.722", "Ta 1.937 -3.761 5.765", "Ta 1.937 3.761 0.617", "Ta 1.937 -3.761 9.679", "Ta 1.937 3.761 4.531", "N 1.937 2.700 2.574", "N 1.937 -2.700 7.722", "N 1.937 -4.649 1.223", "N 1.937 4.649 6.371", "N 1.937 -4.649 3.925", "N 1.937 4.649 9.073", "N 1.937 -1.972 0.762", "N 1.937 1.972 5.910", "N 1.937 -1.972 4.386", "N 1.937 1.972 9.534"]}}, "path_r2SCAN": {"columns": ["strain_percent", "stress_GPa", "energy_meV_per_atom", "volume_change_percent", "strain_along_z_percent", "the_Ta–N_bond_that_stretches_most_ang", "gap_eV"], "rows": ["0.0 | 0.0 | 0.0 | 0.0 | 0.0 | 2.226 | 1.63", "1.4 | 1.86 | 1.0 | 0.0 | 0.0 | 2.226 | 1.62", "3.5 | 4.64 | 6.5 | 0.0 | 0.0 | 2.228 | 1.59", "7.0 | 9.22 | 26.0 | -0.1 | -0.1 | 2.233 | 1.43", "10.5 | 13.6 | 58.3 | -0.3 | -0.1 | 2.242 | 1.19", "14.0 | 17.8 | 103.0 | -0.4 | -0.1 | 2.257 | 0.91", "17.5 | 21.4 | 159.6 | -0.5 | 0.2 | 2.29 | 0.61", "21.0 | 24.2 | 226.9 | -0.4 | 0.6 | 2.342 | 0.31", "24.5 | 25.2 | 301.6 | 0.2 | 2.0 | 2.454 | 0.1", "26.2 | 24.5 | 339.3 | 0.8 | 3.2 | 2.546 | 0.03", "28.0 | 11.0 | 381.1 | 11.2 | 15.5 | 3.374 | 1.49"]}, "tests_of_stability_r2SCAN": {"columns": ["strain_percent", "lowest_phonon", "stiffness_of_the_softest_long_wave_GPa"], "rows": ["14.0 | 1.41 THz at q = (0, 0, 0.5) | 52.9", "17.5 | 1.21 THz at q = (0, 0, 0.5) | 35.9", "21.0 | 0.82 THz at q = (0, 0, 0.5) | -36.2"]}, "path_PBEsol_strain_percent_and_stress_GPa": "0.0 0.0; 1.4 1.71; 3.5 4.27; 7.0 8.48; 10.5 12.5; 14.0 16.3; 17.5 19.6; 21.0 22.0; 24.5 22.7; 28.0 22.0", "path_RPBE_strain_percent_and_stress_GPa": "0.0 0.0; 1.4 1.68; 3.5 4.18; 7.0 8.28; 10.5 12.2; 14.0 15.8; 17.5 19.0; 21.0 21.0; 21.9 21.2; 23.2 21.2; 24.5 20.4", "at_the_highest_stress_r2SCAN": {"space_group": "C2/c (15)", "stresses_xx_yy_zz_yz_xz_xy_GPa_tension_positive": [0.03, 0.01, 0.04, 0.0, 25.2, 0.0], "bonds_in_the_cell_with_their_lengths_unstrained_and_here_ang": ["4 Ta–N: 2.23 to 2.45", "4 Ta–N: 2.14 to 2.31", "4 Ta–N: 1.95 to 1.97", "4 Ta–N: 2.26 to 2.28", "4 Ta–N: 2.05 to 2.05", "4 Ta–N: 2.04 to 2.04", "4 Ta–N: 2.03 to 2.00", "4 Ta–N: 2.05 to 2.01", "4 Ta–N: 2.03 to 1.97"], "structure": {"cell_ang": [[1.849, -5.279, 0.0], [1.849, 5.279, 0.0], [2.522, 0.0, 10.501]], "atoms_ang": ["Ta 2.480 -3.380 2.625", "Ta 3.741 3.380 7.876", "Ta 3.253 -3.896 5.802", "Ta 1.992 3.896 0.551", "Ta 4.228 -3.896 9.950", "Ta 2.967 3.896 4.700", "N 2.480 2.679 2.625", "N 3.741 -2.679 7.876", "N 2.035 -4.818 1.239", "N 3.297 4.818 6.490", "N 2.924 -4.818 4.011", "N 4.185 4.818 9.262", "N 2.011 -2.071 0.780", "N 3.272 2.071 6.031", "N 2.949 -2.071 4.471", "N 4.210 2.071 9.721"]}}, "gaps_there_on_HSE06's_mesh_eV": {"HSE06": 0.55, "r2SCAN": 0.08}, "run_times": ["r²SCAN relaxation of the crystal, in VASP (16 atoms): 877 s on 32 vCPUs (AMD EPYC).", "r²SCAN relaxations along the path, in VASP, 3 runs (16 atoms): 778 to 1,711 s each on 32 vCPUs (AMD EPYC).", "r²SCAN single point at the peak, and a trial of moments, in VASP (16 atoms): 658 s on 32 vCPUs (AMD EPYC).", "HSE06 single point at the peak, in VASP (16 atoms): 1,500 s on 32 vCPUs (AMD EPYC).", "r²SCAN single point at the peak, in VASP (16 atoms): 70 s on 32 vCPUs (Intel Xeon).", "r²SCAN phonons and stiffness of the unstrained crystal, in VASP (32 atoms): 2,531 s on 32 vCPUs (AMD EPYC).", "r²SCAN phonons and stiffness of the strained crystal, in VASP, 3 runs (32 atoms): 4,925 to 6,215 s each on 32 vCPUs (AMD EPYC).", "PBEsol relaxation of the crystal, in VASP (16 atoms): 207 s on 32 vCPUs (Intel Xeon).", "PBEsol relaxations along the path, in VASP (16 atoms): 1,160 s on 32 vCPUs (AMD EPYC).", "RPBE relaxation of the crystal, in VASP (16 atoms): 263 s on 32 vCPUs (AMD EPYC).", "RPBE relaxations along the path, in VASP, 2 runs (16 atoms): 398 to 1,316 s each on 32 vCPUs (AMD EPYC)."]}